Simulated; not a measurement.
{"series": "The ideal strength of W5Si3-type crystals in tension along [0 0 1]", "what_changes": "the crystal", "about": "These values are gathered from the members' own records, and the series may have further members that aren't given here. A pair of members is compared in the methods that have both. The methods disagree on it if two put it in opposite orders, each by more than any stated margin, and it's otherwise too close to tell if one is within that margin. Signs are counted likewise. A percentage is null where the mean size is within the margin. Agreement between methods doesn't show that they're right.", "quantities": [{"quantity": "the peak stress, in GPa", "methods_and_checks": ["The ideal strength is the first peak of the true stress against the engineering strain, along a path that keeps the cell's periodicity and the symmetry that the load leaves. It is an upper bound for a crystal with no defects, and real ones usually fail far below it. Each functional followed its own path in VASP 6.6.1 (a patched build). On the cases calculated so far, the main method missed its check against published measurements, most of them taken from abstracts or at second hand: the limit in tension should be at least the strength of the best whiskers, nanowires and sheets, and was 2.4 times that at the median of 31 axes. But it was over 10% below in 5, mostly fcc metals along [1 1 0], whose measurements are themselves doubtful. Over all, the order was right in 84% of the pairs whose measurements differ by over 30%."], "members": [{"member": "W5Si3-type Mo5Si3", "note": "In r²SCAN the path becomes unstable at about 9.8% strain and 22.3 GPa, which is 75% of its highest stress, by a soft phonon at q = (1, 0, 0). Beyond that the crystal would leave this path. It may fail there, or turn into a less symmetric form that carries more, which wasn't followed.", "r2SCAN": 29.6, "PBEsol": 31.5, "RPBE": 27.4}, {"member": "W5Si3-type W5Si3", "note": "In r²SCAN the path becomes unstable at very roughly 5.9% strain and 15.5 GPa, which is 48% of its highest stress, by a long elastic wave that runs along about (1, 0, 0) in x, y and z and moves the atoms along (0, 0, 1), or else by a phonon at Γ, which is imaginary in the same test. The tests place it only between 13.7 and 18.7 GPa. Beyond that the crystal would leave this path. It may fail there, or turn into a less symmetric form that carries more, which wasn't followed.", "r2SCAN": 32.2, "PBEsol": 33.7, "RPBE": 29.7}], "agreement": {"margin": 0.2, "all methods": {"on_each_member's_sign": {"agree": 2, "disagree": 0}, "on_each_pair's_order": {"agree": 1, "disagree": 0}}, "PBEsol against r2SCAN": {"on_each_member's_sign": {"agree": 2, "disagree": 0}, "on_each_pair's_order": {"agree": 1, "disagree": 0}, "mean_difference": 1.7, "mean_absolute_difference_as_percent_of_the_mean_size": 5.5, "mean_absolute_difference_in_changes_between_members_as_percent_of_their_mean_size": 15.4}, "RPBE against r2SCAN": {"on_each_member's_sign": {"agree": 2, "disagree": 0}, "on_each_pair's_order": {"agree": 1, "disagree": 0}, "mean_difference": -2.35, "mean_absolute_difference_as_percent_of_the_mean_size": 7.6, "mean_absolute_difference_in_changes_between_members_as_percent_of_their_mean_size": 11.5}}}, {"quantity": "the strain at the peak, in per cent", "methods_and_checks": ["The ideal strength is the first peak of the true stress against the engineering strain, along a path that keeps the cell's periodicity and the symmetry that the load leaves. It is an upper bound for a crystal with no defects, and real ones usually fail far below it. Each functional followed its own path in VASP 6.6.1 (a patched build). On the cases calculated so far, the main method missed its check against published measurements, most of them taken from abstracts or at second hand: the limit in tension should be at least the strength of the best whiskers, nanowires and sheets, and was 2.4 times that at the median of 31 axes. But it was over 10% below in 5, mostly fcc metals along [1 1 0], whose measurements are themselves doubtful. Over all, the order was right in 84% of the pairs whose measurements differ by over 30%."], "members": [{"member": "W5Si3-type Mo5Si3", "note": "In r²SCAN the path becomes unstable at about 9.8% strain and 22.3 GPa, which is 75% of its highest stress, by a soft phonon at q = (1, 0, 0). Beyond that the crystal would leave this path. It may fail there, or turn into a less symmetric form that carries more, which wasn't followed.", "r2SCAN": 37.5, "PBEsol": 37.5, "RPBE": 37.5}, {"member": "W5Si3-type W5Si3", "note": "In r²SCAN the path becomes unstable at very roughly 5.9% strain and 15.5 GPa, which is 48% of its highest stress, by a long elastic wave that runs along about (1, 0, 0) in x, y and z and moves the atoms along (0, 0, 1), or else by a phonon at Γ, which is imaginary in the same test. The tests place it only between 13.7 and 18.7 GPa. Beyond that the crystal would leave this path. It may fail there, or turn into a less symmetric form that carries more, which wasn't followed.", "r2SCAN": 37.5, "PBEsol": 37.5, "RPBE": 37.5}], "agreement": {"margin": 2.0, "all methods": {"on_each_member's_sign": {"agree": 2, "disagree": 0}, "on_each_pair's_order": {"agree": 0, "disagree": 0, "too_close_to_tell": 1}}, "PBEsol against r2SCAN": {"on_each_member's_sign": {"agree": 2, "disagree": 0}, "on_each_pair's_order": {"agree": 0, "disagree": 0, "too_close_to_tell": 1}, "mean_difference": 0.0, "mean_absolute_difference_as_percent_of_the_mean_size": 0.0, "mean_absolute_difference_in_changes_between_members_as_percent_of_their_mean_size": null}, "RPBE against r2SCAN": {"on_each_member's_sign": {"agree": 2, "disagree": 0}, "on_each_pair's_order": {"agree": 0, "disagree": 0, "too_close_to_tell": 1}, "mean_difference": 0.0, "mean_absolute_difference_as_percent_of_the_mean_size": 0.0, "mean_absolute_difference_in_changes_between_members_as_percent_of_their_mean_size": null}}}]}